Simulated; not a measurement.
{"formula": "Rb2Ta3S6", "space_group": "Cmc2_1", "property": "Bader charges", "method": {"name": "r²SCAN, with Bader's analysis of the density", "program": "our DFT code", "known_error": "In our tests on over 100 crystals, our DFT code's and VASP's mean charges of an element differed by 0.01 e in the median, and by about 0.3 e at most, in perchlorates, where our DFT code's match a calculation with all the electrons."}, "notes": ["A Bader charge is not an oxidation state: in a salt it's usually smaller, and in an alloy it also counts how the atoms share the space.", "Our own script averages the atoms' charges, and gives any maximum of the density on a bond between two like atoms of a non-metal or metalloid to those atoms.", "Electrons between the atoms, as in an electride, count as an atom's unless the density has a maximum there.", "The values leave out spin–orbit coupling."], "values": {"mean_charges_e": {"Rb": 0.81, "Ta": 1.74, "S": -1.14}, "mean_basin_volumes_Å3": {"Rb": 26.9, "Ta": 13.4, "S": 24.9}}, "structure": {"cell": {"a": 3.428, "b": 17.485, "c": 16.424}, "sites": [["Rb", "4a", 0, 0.0474, 0], ["Rb", "4a", 0, 0.2896, 0.0038], ["Ta", "4a", 0, 0.0561, 0.2505], ["Ta", "4a", 0, 0.2774, 0.7508], ["Ta", "4a", 0, 0.3894, 0.2545], ["S", "4a", 0, 0.1639, 0.6611], ["S", "4a", 0, 0.1675, 0.1565], ["S", "4a", 0, 0.167, 0.3432], ["S", "4a", 0, 0.1673, 0.8474], ["S", "4a", 0, 0.4969, 0.8447], ["S", "4a", 0, 0.4991, 0.1588]], "relaxed_in": "r²SCAN", "starting_structure": "a guess, made by putting other elements into another crystal's structure, and relaxing or resizing it with learned potentials"}, "ground_state": {"method": "r²SCAN", "program": "our DFT code", "energy_above_hull_meV_per_atom": 0, "magnetic_order": "none"}, "notes_on_the_results": {"notes": ["The remaining notes are on the crystal's structure and ground state.", "The crystal's relaxation began in space group Cc with 22 atoms in the primitive cell, and ended within 0.03 Å of the higher symmetry of space group Cmc2_1.", "The ground state's Fermi level lies about 0.7 eV below a gap of about 1.0 eV, with 2 holes between them for every 22 atoms."]}, "run_times": {"this_property": ["Our DFT code, r²SCAN single point with Bader charges (22 atoms, 180 k-points): 61 s on 16 vCPUs (Intel Xeon)."]}}